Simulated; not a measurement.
{"reaction": "IrH(PF3)4 + HCl → IrCl(PF3)4 + H2", "what": "Protolysis in the gas: the Cl of HCl takes the place of H on Ir, and that leaves with its H.", "about": "One reaction of two uncharged molecules in the gas. The first is a precursor for atomic layer or chemical vapour deposition, a fragment of one or the product of its earlier exchanges, and the other a co-reactant, etchant, by-product or radical that it may meet. Such reactions run where doses overlap, and are only analogues of those on a surface. The reaction was listed by rule, so the same pair may react faster in another way, and its molecules may never have been made. Each is taken as a monomer, though some, such as BH3 and many of Al's, dimerise. Formulas show which atoms are joined, and no multiple bonds.", "method": {"program": "PySCF 2.15.1, in Gaussian basis sets with density fitting. Elements beyond Kr have scalar-relativistic core potentials, and lighter ones no relativity.", "search": "The learned potential OrbMol-v2 searched each molecule's shapes, conformers and spins. It sought the path from random guesses with the bonds half made, and by drawing the free molecules together, and followed each saddle down on both sides. Isomers of one complex are taken to interconvert freely.", "structures": "The lowest few forms of each molecule and the lowest path's saddles were relaxed in ωB97X-D3(BJ), in def2-TZVP with def2-SVP on C and H. So were that path's intermediates, and the reactants' complex and the deepest one where the potential binds them by over 34 kJ/mol, in one whole spin. That functional also gave the harmonic vibrations (by finite differences), the dipoles, the Mayer bond orders and the Hirshfeld charges, whose free atoms are spherical, spin-restricted Hartree–Fock ones.", "energies": "Single points on those structures in def2-TZVPD, with no counterpoise correction. ωB97M-V is the main method, and each molecule has the spin that is lowest in it. Open shells are unrestricted, and so is a singlet saddle, pair's complex or molecule with a partly filled d shell, where ωB97X-D3(BJ) finds that lower. Those states were tested for stability only in that functional, from which the others start. The d⁰ molecules of Cr, Ru and Os were tested too, unless a doubt says otherwise, but are taken as open shells only where all four functionals prefer that by 8 kJ/mol or more, since exact exchange favours it. Other singlet molecules are restricted and untested. r²SCAN has no exact exchange, and usually puts barriers too low. Spin–orbit coupling is left out, but for the levels of free O, OH and halogen atoms, which are from separate first-order PBE0 runs in our DFT code.", "thermal_terms": "Ideal gases at 1 bar, of rigid rotors with unscaled harmonic vibrations, each in one conformer. The entropy of modes under about 100 cm⁻¹ is damped by Grimme's formula. All the methods share these terms."}, "known_errors": ["Against measurements on small molecules, ωB97M-V missed three of our five marks. Its reaction enthalpies are off by 7 kJ/mol on average (8%) in 27 cases with no transition metal, which passed, and by 20 (24%) in 14 with one, which missed. Its 16 rates of abstraction are off threefold on average, which passed. Its 12 other rates are off twentyfold, and their changes between like cases by 106%, which missed. The worst are its only two of transition metals: Ti(NMe2)4 with NH3 is ten million times too slow, for no known reason, and Fe(CO)4 with H2, which changes spin, 20,000 times too fast. Its 20 activation energies are off by 7 kJ/mol (42%), which missed. In that order CCSD(T), which lacks that Ti case, is off by 6%, 16%, elevenfold, eightfold and 21%. Four more cases have no calculated rate. Nearly all the rates are of silanes and germanes, and none is of Mo, W, Ru, Rh or Ir, nor of an exchange between centres, a silylation, an addition to an oxo or a transfer of O.", "In 47 random cases with a rate, most of them small, a separate search from other random starts gave one over ten times higher in 1 (2%), by 300,000 times, and over ten times lower in 2.", "DFT refines only the potential's lowest saddle for a stage, unless that fails. "], "molecules": {"IrH(PF3)4": {"spin": "singlet", "reacting_bonds": ["Ir–H 1.63 Å, order 0.72"], "charges_e": ["Ir -0.23"], "dipole_D": 0.54, "symmetry_number": 3}, "HCl": {"spin": "singlet", "reacting_bonds": ["H–Cl 1.28 Å, order 0.99"], "dipole_D": 1.26, "symmetry_number": 1}, "IrCl(PF3)4": {"spin": "singlet", "reacting_bonds": ["Ir–Cl 2.40 Å, order 0.65"], "charges_e": ["Ir -0.18"], "dipole_D": 3.21, "symmetry_number": 3}, "H2": {"spin": "singlet", "reacting_bonds": ["H–H 0.76 Å, order 1.00"], "dipole_D": 0.0, "symmetry_number": 2}}, "reaction_enthalpy_at_298_K_kJ_mol": {"ωB97M-V": 24.2, "PW6B95-D3(BJ)": 16.7, "PBE0-D3(BJ)": 25.6, "r²SCAN-D4": 15.2, "range": "10.4 kJ/mol, 51% of their mean size", "signs": "agree"}, "of_which_zero_point_kJ_mol": -8.0, "reaction_entropy_at_298_K_J_mol_K": -40.9, "ωB97M-V_reaction_free_energy_at_1_bar_kJ_mol": {"100 °C": 39.6, "200 °C": 43.7, "300 °C": 47.7, "400 °C": 51.6}, "paths": [{"whole_spin": "singlet", "tries": 176, "path": "The lowest found, which DFT didn't confirm whole, so it has no rate. A lower one may exist.", "stages": [{"no_saddle_in_DFT": "The potential has one between the reactants' complex and the products' complex. DFT converged one from it, but its descents didn't reach those minima.", "electronic_energy_of_the_potentials_saddle_over_the_free_reactants_kJ_mol": {"ωB97M-V": 190.2, "PW6B95-D3(BJ)": 180.4, "PBE0-D3(BJ)": 177.6, "r²SCAN-D4": 166.4, "range": "23.8 kJ/mol, 13% of their mean size", "signs": "agree"}}]}], "run_times": ["search over shapes, conformers and spins, with the learned potential OrbMol-v2, 4 runs (2 to 18 atoms): 10 to 53 s each on 4 vCPUs (AMD EPYC, Intel Xeon).", "ωB97X-D3(BJ) relaxations and vibrations, and single points in four functionals, in PySCF, 2 runs (18 atoms): 4,472 to 6,496 s each on 32 vCPUs (AMD EPYC).", "ωB97X-D3(BJ) relaxations and vibrations, and single points in four functionals, in PySCF, 2 runs (2 atoms): 8 s each on 4 vCPUs (AMD EPYC).", "search for a reaction's path, with the learned potential OrbMol-v2, 2 runs (20 atoms): 1,077 to 1,225 s each on 16 vCPUs (AMD EPYC).", "ωB97X-D3(BJ) saddle search and vibrations, and single points in four functionals, in PySCF (20 atoms): 46,492 s on 32 vCPUs (AMD EPYC).", "ωB97X-D3(BJ) descents from a saddle, and single points in four functionals, in PySCF (20 atoms): 13,476 s on 32 vCPUs (AMD EPYC)."]}